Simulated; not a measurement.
{"formula": "Sr2ZrTe4", "space_group": "Pbam", "property": "Bader charges", "method": {"name": "r²SCAN+rVV10, with Bader's analysis of the density", "program": "our DFT code", "known_error": "In our tests on over 100 crystals, our DFT code's and VASP's mean charges of an element differed by 0.01 e in the median, and by about 0.3 e at most, in perchlorates, where our DFT code's match a calculation with all the electrons."}, "notes": ["Sites are numbered by element in the order of the structure's list, and are given only where an element's atoms differ by 0.05 e or more.", "A Bader charge is not an oxidation state: in a salt it's usually smaller, and in an alloy it also counts how the atoms share the space.", "Our own script averages the atoms' charges, and gives any maximum of the density on a bond between two like atoms of a non-metal or metalloid to those atoms.", "The values leave out spin–orbit coupling.", "The remaining notes are on the crystal's structure and ground state.", "Without spin–orbit coupling, a narrow gap in r²SCAN+rVV10 of a compound of Sb, Te, Hg or Tl can be too wide as well as too narrow.", "With spin–orbit coupling a gap in r²SCAN+rVV10 is usually too narrow, so it needn't be nearer the real one than the gap without."], "structure": {"cell": {"a": 8.218, "b": 13.367, "c": 4.445}, "sites": [["Sr", "4g", 0.0968, 0.3206, 0], ["Zr", "2b", 0, 0, 0.5], ["Te", "4g", 0.2282, 0.0511, 0], ["Te", "4h", 0.1186, 0.7975, 0.5]], "relaxed_in": "r²SCAN+rVV10", "starting_structure": "a guess, made by putting other elements into a known structure and scaling its cell"}, "values": {"mean_charges_e": {"Sr": 1.47, "Zr": 1.88, "Te": -1.21}, "charges_of_unlike_sites_e": {"Te1": -1.16, "Te2": -1.26}, "mean_basin_volumes_Å3": {"Sr": 20.8, "Zr": 15.6, "Te": 46.5}}, "ground_state": {"method": "r²SCAN+rVV10", "program": "our DFT code", "energy_above_hull_meV_per_atom": 88, "magnetic_order": "none"}, "run_times": {"this_property": ["Our DFT code, r²SCAN+rVV10 single point with Bader charges (14 atoms, 72 k-points): 44 s on 4 vCPUs (AMD EPYC)."]}}